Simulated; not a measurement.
{"property": "how strain changes a point defect's energies", "host": "4H-SiC", "formula": "SiC", "defect": "B on a site of C paired with N on a site of C", "symbol": "B_C–N_C", "method": "Plane-wave PAW DFT, in a supercell of 400 sites with one k-point at Γ, Gaussian smearing of 0.01 eV and no symmetry, at 0 K and without vibrations, dispersion or spin–orbit coupling. Each charge starts from its own lowest site, structure and spin, which a search of many sites, rebonded shapes and random moves had found in r²SCAN and HSE06, without strain and with an older build. HSE06 relaxed the atoms to 0.005 eV/Å without strain, and to 0.01 at each strain of the series. DD-r²SCAN and r²SCAN each moved the atoms again, without strain. Each method has its own lattice and elastic constants, and its cutoff's middle is 510 eV in HSE06, 570 eV in DD-r²SCAN and 570 eV in r²SCAN. DD-r²SCAN is a dielectric-dependent global hybrid on r²SCAN, whose 15.1% of exact exchange is the inverse of r²SCAN's optical permittivity. G₀W₀ gives only the slope of the host's gap, on r²SCAN's orbitals and lattice and among 6×6×2 k-points. Each relaxed cell was searched for lower electronic states, with an open shell's net spin held. A strained one starts from the unstrained structure and magnetic order, so another form may come lower under strain. Dipoles come from the stress less the perfect supercell's, averaged over the defect's own symmetry. Charged formation energies have Kumagai and Oba's correction, with r²SCAN's static permittivity and its slope in the strain. Their dipoles take the band edge's own slope, in place of the program's estimated offset.", "known_error": "Against measurements, and as a share of their mean size, HSE06 missed the volumes of 12 dopants in Si, Ge, GaAs and diamond by 20% on average, the pressure shifts of 16 levels in Si, Ge, GaAs and InP by 19%, and the traceless dipoles of 6 defects in Si and diamond by 26%, with every clear sign right. Most of those levels' shifts are largely the band's own. No other host was checked, and so no oxide or nitride.", "definitions": "Strain and stress are positive in tension. The conventional cell's a lies along x and its b in the plane of x and y, and tensors are listed as xx, yy, zz, yz, xz and xy. The elastic dipole is minus the formation energy's slope in the strain, with the atoms' chemical potentials fixed. The relaxation volume is that energy's slope in the pressure, where 1 Å³ is 6.24 meV/GPa. It's the crystal's change of volume at a fixed number of sites. An atom's listed neighbours are only its nearest, and may leave out bonds that are over about a tenth longer. A charged defect's values depend on where its electrons go, and have the Fermi level tied to the valence band's top unless they name the conduction band. Where a strain splits either edge, dipoles and slopes take its mean, while the series takes the highest valence state and the lowest conduction one. Under biaxial strain the crystal is a film on the named plane with a free face, and under uniaxial stress a bar along the named direction with free sides, both by linear elasticity. Slopes are for the printed orientation under each equivalent plane or direction. The series takes at each sign the one that lowers the energy most, as if the defect could turn. Each charge is oriented and turned by itself, so the difference of two charges' printed slopes needn't be a level's. The values hold only for the printed form and its copies under the host's symmetry. Any form on an unlike site or along an unlike bond (basal instead of along c, or the reverse) wasn't strained, though it can lie close in energy and have slopes of the other sign.", "notes": [], "host_crystal": {"space_group": "P6_3mc", "a_b_c_Å": {"HSE06": [3.073, 3.073, 10.056], "DD-r²SCAN": [3.069, 3.069, 10.048], "r²SCAN": [3.078, 3.078, 10.077]}, "volume_per_atom_Å3": {"HSE06": 10.28, "DD-r²SCAN": 10.25, "r²SCAN": 10.33}, "bulk_modulus_GPa": {"HSE06": 232, "DD-r²SCAN": 235, "r²SCAN": 227}, "elastic_constants_in_HSE06_GPa": {"C11": 528, "C12": 115, "C13": 57, "C33": 577, "C44": 171, "C66": 207}, "band_gap_eV": {"HSE06": 3.15, "DD-r²SCAN": 3.51, "r²SCAN": 2.61}, "gap_under_pressure_meV_per_GPa": {"HSE06": 2.3, "DD-r²SCAN": 3.0, "r²SCAN": 2.3, "G₀W₀": 4.4}, "dipole_to_add_per_unit_charge_for_the_conduction_band_in_HSE06_eV": [-2.6, -2.6, 6.8, 0.0, 0.0, 0.0]}, "states": [{"charge": 1, "net_spin_μB": 1, "structure_in_HSE06": {"point_group_within_0.04_Å": "m", "in_words": "One N has 4 Si at 1.89 to 1.92 Å, and lies on a site of C, which in the perfect crystal has 4 neighbours at a mean 1.88 Å. One B has 4 Si at 1.91 to 1.98 Å, and lies on a site of C, which in the perfect crystal has 4 neighbours at a mean 1.88 Å. The largest moments, in μB, are 0.23 on B, 0.10 on Si and 0.10 on Si.", "nearest_atoms_Å": ["B 0.79 -0.46 1.25", "N -0.79 0.46 -1.25", "Si -0.78 0.45 -3.14", "Si -2.32 -0.45 -0.59", "Si -0.77 2.23 -0.59", "Si 0.79 -0.46 -0.65", "Si 2.35 -1.36 1.94", "Si -0.83 -1.32 1.97", "Si 0.73 1.39 1.97"]}, "Bader_charges_and_volumes_in_HSE06": "N -2.38 e and 14.5 Å³; B -2.51 e and 16.7 Å³; the perfect host's C -2.87 e and 16.3 Å³; the perfect host's Si +2.87 e and 4.3 Å³", "elastic_dipole_eV": {"HSE06": [5.3, 0.3, 2.7, 0.1, -0.2, -4.3], "DD-r²SCAN": [5.3, 0.3, 2.8, 0.1, -0.2, -4.3], "r²SCAN": [5.5, 0.7, 2.7, 0.1, -0.1, -4.1]}, "relaxation_volume_Å3": {"HSE06": 1.9, "DD-r²SCAN": 1.9, "r²SCAN": 2.1}, "relaxation_volume_with_the_Fermi_level_at_the_conduction_band_Å3": {"HSE06": 2.3, "DD-r²SCAN": 2.4, "r²SCAN": 2.5}, "slopes_of_the_formation_energy": {"meV_per_%_of_biaxial_strain": {"(0 0 1)": {"HSE06": -50, "DD-r²SCAN": -51, "r²SCAN": -57}}, "meV_per_%_of_strain_under_uniaxial_stress": {"[1 0 0], [0 1 0]": {"HSE06": -50, "DD-r²SCAN": -50, "r²SCAN": -51}, "[1 1 0]": {"HSE06": 40, "DD-r²SCAN": 40, "r²SCAN": 34}}}}, {"charge": 0, "net_spin_μB": 0, "structure_in_HSE06": {"point_group_within_0.1_Å": "m", "in_words": "One B has 4 Si at 1.89 to 1.93 Å, and lies on a site of C, which in the perfect crystal has 4 neighbours at a mean 1.88 Å. One N has 4 Si at 1.87 to 1.95 Å, and lies on a site of C, which in the perfect crystal has 4 neighbours at a mean 1.88 Å.", "nearest_atoms_Å": ["B 0.78 0.45 -1.26", "N -0.78 -0.45 1.26", "Si -2.31 0.45 1.86", "Si -0.76 -2.23 1.86", "Si -0.77 -0.45 -0.69", "Si 0.80 0.46 1.83", "Si 0.78 2.26 -0.66", "Si 2.35 -0.45 -0.66", "Si 0.78 0.45 -3.19"]}, "Bader_charges_and_volumes_in_HSE06": "B -2.88 e and 17.1 Å³; N -2.38 e and 14.5 Å³", "elastic_dipole_eV": {"HSE06": [3.5, 3.3, 2.5, 0.1, 0.1, 0.2], "DD-r²SCAN": [3.6, 3.3, 2.6, 0.1, 0.2, 0.2], "r²SCAN": [3.6, 3.3, 2.7, 0.1, 0.2, 0.2]}, "relaxation_volume_Å3": {"HSE06": 2.1, "DD-r²SCAN": 2.2, "r²SCAN": 2.3}, "slopes_of_the_formation_energy": {"meV_per_%_of_biaxial_strain": {"(0 0 1)": {"HSE06": -63, "DD-r²SCAN": -64, "r²SCAN": -65}}, "meV_per_%_of_strain_under_uniaxial_stress": {"[1 0 0], [1 1 0]": {"HSE06": -27, "DD-r²SCAN": -27, "r²SCAN": -28}, "[0 1 0]": {"HSE06": -22, "DD-r²SCAN": -22, "r²SCAN": -23}}}}], "levels": [{"transition": "(+1/0)", "notes": ["These charges' lowest forms are different centres, on unlike sites, along unlike axes or with their parts exchanged. So this level and its shifts hold only if the defect can move from one to the other."], "above_the_valence_band_eV": {"HSE06": 0.29, "DD-r²SCAN": 0.44, "r²SCAN": 0.08}, "growth_of_its_distance_from_the_valence_band_meV_per_GPa": {"HSE06": 2, "DD-r²SCAN": 2, "r²SCAN": 1}, "growth_of_its_distance_from_the_conduction_band_meV_per_GPa": {"HSE06": 1, "DD-r²SCAN": 1, "r²SCAN": 1}}], "agreement_of_the_methods": "Each of the defect's volumes and slopes has 3 methods. Of the 9 that aren't close to zero, they agree on every sign, and their range is a median 5% of the largest size.", "series_in_HSE06": {"hydrostatic_pressure": {"volume_change_%": [-1.5, 0.0, 1.5], "pressure_GPa": [3.6, 0.0, -3.38], "band_gap_eV": [3.153, 3.146, 3.138], "charge_+1": {"change_in_formation_energy_meV": [42, 0, -42], "the_same_at_the_conduction_band_meV": [49, 0, -50], "mean_distance_from_N_to_its_4_nearest_Si_Å": [1.89, 1.9, 1.911], "mean_distance_from_B_to_its_4_nearest_Si_Å": [1.938, 1.948, 1.958]}, "charge_0": {"change_in_formation_energy_meV": [46, 0, -47], "mean_distance_from_B_to_its_4_nearest_Si_Å": [1.896, 1.906, 1.915], "mean_distance_from_N_to_its_4_nearest_Si_Å": [1.89, 1.9, 1.911]}, "(+1/0)_between_different_centres_above_the_valence_band_eV": [0.296, 0.292, 0.286]}, "biaxial_strain_on_(0 0 1)": {"strain_%": [-2.0, -1.0, 0.0, 1.0, 2.0], "stress_GPa": [-13.7, -6.58, 0.0, 6.06, 11.62], "volume_change_per_unit_strain": 1.8, "band_gap_eV": [2.986, 3.073, 3.146, 3.145, 3.042], "rise_of_the_valence_top_beyond_its_mean_slope_meV": [13, 3, 0, 64, 161], "charge_+1": {"change_in_formation_energy_meV": [94, 49, 0, 8, 40], "the_same_at_the_conduction_band_meV": [-66, -24, 0, 7, -64], "mean_distance_from_N_to_its_4_nearest_Si_Å": [1.875, 1.888, 1.9, 1.913, 1.926], "mean_distance_from_B_to_its_4_nearest_Si_Å": [1.924, 1.936, 1.948, 1.961, 1.973]}, "charge_0": {"change_in_formation_energy_meV": [120, 62, 0, -65, -132], "mean_distance_from_B_to_its_4_nearest_Si_Å": [1.882, 1.894, 1.906, 1.918, 1.93], "mean_distance_from_N_to_its_4_nearest_Si_Å": [1.877, 1.889, 1.9, 1.912, 1.925]}, "(+1/0)_between_different_centres_above_the_valence_band_eV": [0.317, 0.304, 0.292, 0.219, 0.119]}, "uniaxial_stress_along_[1 0 0]_unless_another_is_named": {"strain_%": [-1.0, 0.0, 1.0], "stress_GPa": [-5.12, 0.0, 4.87], "volume_change_per_unit_strain": 0.71, "band_gap_eV": [3.04, 3.146, 3.069], "rise_of_the_valence_top_beyond_its_mean_slope_meV": [55, 0, 50], "charge_+1": {"direction": ["[1 1 0]", null, "[1 0 0]"], "change_in_formation_energy_meV": [9, 0, -16], "the_same_at_the_conduction_band_meV": [-97, 0, -94], "mean_distance_from_N_to_its_4_nearest_Si_Å": [1.895, 1.9, 1.905], "mean_distance_from_B_to_its_4_nearest_Si_Å": [1.943, 1.948, 1.954]}, "charge_0": {"direction": ["[0 1 0]", null, "[1 0 0]"], "change_in_formation_energy_meV": [21, 0, -28], "mean_distance_from_B_to_its_4_nearest_Si_Å": [1.901, 1.906, 1.91], "mean_distance_from_N_to_its_4_nearest_Si_Å": [1.896, 1.9, 1.905]}, "(+1/0)_between_different_centres_above_the_valence_band_eV": [0.303, 0.292, 0.281]}}, "run_times": ["HSE06 relaxation and search for lower states of the perfect supercell, in the DFT code (400 atoms): 40 s on one H200.", "HSE06 relaxation and search for lower states, in the DFT code, 2 runs (400 atoms): 44 to 74 s each on one H100.", "HSE06 relaxations and searches for lower states under strain of the perfect supercell, in the DFT code, 3 runs (400 atoms): 72 to 78 s each on one H200.", "HSE06 relaxations and searches for lower states under strain of the perfect supercell, in the DFT code, 2 runs (400 atoms): 73 to 140 s each on one H100.", "HSE06 relaxations and searches for lower states under strain, in the DFT code, 2 runs (400 atoms): 285 to 317 s each on one H100.", "DD-r²SCAN relaxation and search for lower states of the perfect supercell, in the DFT code (400 atoms): 55 s on one H200.", "DD-r²SCAN relaxation and search for lower states, in the DFT code, 2 runs (400 atoms): 60 to 76 s each on one H100.", "r²SCAN relaxation and search for lower states of the perfect supercell, in the DFT code (400 atoms): 135 s on 16 vCPUs (AMD EPYC).", "r²SCAN relaxation and search for lower states, in the DFT code, 2 runs (400 atoms): 301 to 549 s each on 16 vCPUs (Intel Xeon)."]}